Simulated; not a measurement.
{"series": "Wet etching by F⁻ with NH₄⁺, with 3 further water molecules: Si–OSiH₃, with OH or OSiH₃ on the centre", "what_changes": "the number of OSiH₃ groups on the centre", "about": "These values are gathered from the members' own records, and the series may have further members that aren't given here. A pair of members is compared in the methods that have both. The methods disagree on it if two put it in opposite orders, each by more than any stated margin, and it's otherwise too close to tell if one is within that margin. Signs are counted likewise. A percentage is null where the mean size is within the margin. Agreement between methods doesn't show that they're right.", "quantities": [{"quantity": "the free-energy barrier at 25 °C, in kJ/mol, as the largest rise from the separate reactants, their complex or an intermediate", "methods_and_checks": ["Each cluster is a free molecule, whose name gives the bond that breaks after a dash, or as atoms 1 and 2 of its SMILES, and one step's rate isn't a film's etch rate. The functionals' values are def2-TZVPD single points by PySCF 2.15.1, in SMD water unless another continuum is named, on B3LYP-D4's structures, which a learned potential proposed, and with B3LYP-D4's vibrations. Any CCSD(T) is Psi4 1.11's DLPNO, with MP2's correction to the basis limit and ωB97M-V's solvation. The separate reactants are the cluster alone, and the etchant with its waters, each at 1 mol/L but for water, which is pure. Every method's barrier is along the path whose top is the lowest found by ωB97M-V, though it may start from a minimum beside that path, and every method's highest free energy is on that same path, which needn't be the lowest by the other methods. These calculations missed their check against measurements. ωB97M-V's barriers are 13 kJ/mol (17%) off on average for molecules in water, and order 49 of 53 clearly different pairs rightly, but its differences are about as far off as the measured ones are large. Against films' etch rates it's 27 kJ/mol (30%) off for Si, Ge and their compounds, and 44 (54%) too low for metals' oxides. It orders only 24 of 35 clear pairs of films rightly, and wrongly makes nitride faster than silica in dilute HF, and Ge slower than Si in H₂O₂.", "The etchant's parts start together, and the cost of bringing them together from a dilute bath is left out."], "members": [{"member": "Si(OH)₃–OSiH₃", "note": "Associative. Its zero leaves out the coming together of F⁻ and NH₄⁺ from a dilute bath, whose free energy is −6 kJ/mol by ωB97M-V at 1 mol/L, from three waters round each.", "ωB97M-V": 71.8, "PBE0-D3(BJ)": 69.8, "r²SCAN-D4": 63.4, "LC-ωPBE-D3(BJ)": 81.3, "ωB97M-V in C-PCM": 64.5}, {"member": "Si(OSiH₃)(OH)₂–OSiH₃", "note": "Associative. Its zero leaves out the coming together of F⁻ and NH₄⁺ from a dilute bath, whose free energy is −6 kJ/mol by ωB97M-V at 1 mol/L, from three waters round each.", "ωB97M-V": 76.4, "PBE0-D3(BJ)": 74.4, "r²SCAN-D4": 67.9, "LC-ωPBE-D3(BJ)": 84.6, "ωB97M-V in C-PCM": 69.9}, {"member": "Si(OSiH₃)₂(OH)–OSiH₃", "note": "Associative. Its zero leaves out the coming together of F⁻ and NH₄⁺ from a dilute bath, whose free energy is −6 kJ/mol by ωB97M-V at 1 mol/L, from three waters round each.", "ωB97M-V": 82.2, "PBE0-D3(BJ)": 80.2, "r²SCAN-D4": 74.0, "LC-ωPBE-D3(BJ)": 88.5, "ωB97M-V in C-PCM": 74.7}, {"member": "Si(OSiH₃)₃–OSiH₃", "note": "Associative. Its zero leaves out the coming together of F⁻ and NH₄⁺ from a dilute bath, whose free energy is −6 kJ/mol by ωB97M-V at 1 mol/L, from three waters round each.", "ωB97M-V": 90.1, "PBE0-D3(BJ)": 92.0, "r²SCAN-D4": 85.4, "LC-ωPBE-D3(BJ)": 96.3, "ωB97M-V in C-PCM": 88.8}], "agreement": {"margin": 4.0, "all methods": {"on_each_member's_sign": {"agree": 4, "disagree": 0}, "on_each_pair's_order": {"agree": 4, "disagree": 0, "too_close_to_tell": 2}}, "PBE0-D3(BJ) against ωB97M-V": {"on_each_member's_sign": {"agree": 4, "disagree": 0}, "on_each_pair's_order": {"agree": 6, "disagree": 0}, "mean_difference": -1.02, "mean_absolute_difference_as_percent_of_the_mean_size": 2.5, "mean_absolute_difference_in_changes_between_members_as_percent_of_their_mean_size": 19.3}, "r²SCAN-D4 against ωB97M-V": {"on_each_member's_sign": {"agree": 4, "disagree": 0}, "on_each_pair's_order": {"agree": 6, "disagree": 0}, "mean_difference": -7.45, "mean_absolute_difference_as_percent_of_the_mean_size": 9.3, "mean_absolute_difference_in_changes_between_members_as_percent_of_their_mean_size": 19.1}, "LC-ωPBE-D3(BJ) against ωB97M-V": {"on_each_member's_sign": {"agree": 4, "disagree": 0}, "on_each_pair's_order": {"agree": 4, "disagree": 0, "too_close_to_tell": 2}, "mean_difference": 7.55, "mean_absolute_difference_as_percent_of_the_mean_size": 9.4, "mean_absolute_difference_in_changes_between_members_as_percent_of_their_mean_size": 19.4}, "ωB97M-V in C-PCM against ωB97M-V": {"on_each_member's_sign": {"agree": 4, "disagree": 0}, "on_each_pair's_order": {"agree": 6, "disagree": 0}, "mean_difference": -5.65, "mean_absolute_difference_as_percent_of_the_mean_size": 7.1, "mean_absolute_difference_in_changes_between_members_as_percent_of_their_mean_size": 32.0}}}, {"quantity": "the path's highest free energy above the separate reactants at 25 °C, in kJ/mol", "methods_and_checks": ["Each cluster is a free molecule, whose name gives the bond that breaks after a dash, or as atoms 1 and 2 of its SMILES, and one step's rate isn't a film's etch rate. The functionals' values are def2-TZVPD single points by PySCF 2.15.1, in SMD water unless another continuum is named, on B3LYP-D4's structures, which a learned potential proposed, and with B3LYP-D4's vibrations. Any CCSD(T) is Psi4 1.11's DLPNO, with MP2's correction to the basis limit and ωB97M-V's solvation. The separate reactants are the cluster alone, and the etchant with its waters, each at 1 mol/L but for water, which is pure. Every method's barrier is along the path whose top is the lowest found by ωB97M-V, though it may start from a minimum beside that path, and every method's highest free energy is on that same path, which needn't be the lowest by the other methods. These calculations missed their check against measurements. ωB97M-V's barriers are 13 kJ/mol (17%) off on average for molecules in water, and order 49 of 53 clearly different pairs rightly, but its differences are about as far off as the measured ones are large. Against films' etch rates it's 27 kJ/mol (30%) off for Si, Ge and their compounds, and 44 (54%) too low for metals' oxides. It orders only 24 of 35 clear pairs of films rightly, and wrongly makes nitride faster than silica in dilute HF, and Ge slower than Si in H₂O₂.", "The etchant's parts start together, and the cost of bringing them together from a dilute bath is left out."], "members": [{"member": "Si(OH)₃–OSiH₃", "ωB97M-V": 71.8, "PBE0-D3(BJ)": 69.8, "r²SCAN-D4": 63.4, "LC-ωPBE-D3(BJ)": 81.3, "ωB97M-V in C-PCM": 64.5}, {"member": "Si(OSiH₃)(OH)₂–OSiH₃", "ωB97M-V": 76.4, "PBE0-D3(BJ)": 74.4, "r²SCAN-D4": 67.9, "LC-ωPBE-D3(BJ)": 84.6, "ωB97M-V in C-PCM": 69.9}, {"member": "Si(OSiH₃)₂(OH)–OSiH₃", "ωB97M-V": 82.2, "PBE0-D3(BJ)": 80.2, "r²SCAN-D4": 74.0, "LC-ωPBE-D3(BJ)": 88.5, "ωB97M-V in C-PCM": 74.7}, {"member": "Si(OSiH₃)₃–OSiH₃", "ωB97M-V": 90.1, "PBE0-D3(BJ)": 92.0, "r²SCAN-D4": 85.4, "LC-ωPBE-D3(BJ)": 96.3, "ωB97M-V in C-PCM": 88.8}], "agreement": {"margin": 4.0, "all methods": {"on_each_member's_sign": {"agree": 4, "disagree": 0}, "on_each_pair's_order": {"agree": 4, "disagree": 0, "too_close_to_tell": 2}}, "PBE0-D3(BJ) against ωB97M-V": {"on_each_member's_sign": {"agree": 4, "disagree": 0}, "on_each_pair's_order": {"agree": 6, "disagree": 0}, "mean_difference": -1.02, "mean_absolute_difference_as_percent_of_the_mean_size": 2.5, "mean_absolute_difference_in_changes_between_members_as_percent_of_their_mean_size": 19.3}, "r²SCAN-D4 against ωB97M-V": {"on_each_member's_sign": {"agree": 4, "disagree": 0}, "on_each_pair's_order": {"agree": 6, "disagree": 0}, "mean_difference": -7.45, "mean_absolute_difference_as_percent_of_the_mean_size": 9.3, "mean_absolute_difference_in_changes_between_members_as_percent_of_their_mean_size": 19.1}, "LC-ωPBE-D3(BJ) against ωB97M-V": {"on_each_member's_sign": {"agree": 4, "disagree": 0}, "on_each_pair's_order": {"agree": 4, "disagree": 0, "too_close_to_tell": 2}, "mean_difference": 7.55, "mean_absolute_difference_as_percent_of_the_mean_size": 9.4, "mean_absolute_difference_in_changes_between_members_as_percent_of_their_mean_size": 19.4}, "ωB97M-V in C-PCM against ωB97M-V": {"on_each_member's_sign": {"agree": 4, "disagree": 0}, "on_each_pair's_order": {"agree": 6, "disagree": 0}, "mean_difference": -5.65, "mean_absolute_difference_as_percent_of_the_mean_size": 7.1, "mean_absolute_difference_in_changes_between_members_as_percent_of_their_mean_size": 32.0}}}]}